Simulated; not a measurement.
{"formula": "CmVS3", "space_group": "Pnma", "property": "effective masses", "method": {"name": "r²SCAN without spin–orbit coupling or phonons, as the bare bands' conductivity masses, averaged over each edge's carriers at 300 K", "program": "The DFT code and BoltzTraP2 26.3.1", "known_error": "We have no test on magnets or on f bands, whose masses depend strongly on the functional."}, "notes": ["A carrier's mass is the harmonic mean over directions.", "The distance to the next band is the least at one k-point, among the states within 0.1 eV of the edge.", "A density-of-states mass is that of one band with both spins which would hold as many carriers.", "The moments are held in their order, which a real crystal may have lost at 300 K. Another order, even of nearly the same energy, can halve or double a heavy mass.", "In reality an actinide's 5f bands are much changed by spin–orbit coupling and by correlation, which are left out, so the figures for any edge that is made of them are only a rough guide.", "Coordinates of k are in the reciprocal axes of the conventional cell.", "The remaining notes are on the crystal's structure and ground state.", "Nearly all the compounds of Cm from which the hull is built are copies of like elements' compounds, so a missing competing phase is likelier than usual.", "r²SCAN can choose the wrong magnetic order, or give one to a crystal that really has none."], "caution": "Some of these results are doubtful; see the notes after them.", "structure": {"cell": {"a": 7.7, "b": 3.759, "c": 13.029}, "sites": [["Cm", "4c", 0.0816, 0.25, 0.1688], ["V", "4c", 0.3582, 0.25, 0.9547], ["S", "4c", 0.1997, 0.25, 0.7907], ["S", "4c", 0.3357, 0.25, 0.5071], ["S", "4c", 0.4774, 0.25, 0.1154]], "relaxed_in": "r²SCAN", "starting_structure": "a guess, made by putting other elements into another crystal's structure, with its cell estimated from like compounds, by learned potentials and a fit to DFT's volumes"}, "values": {"electron_mass_mₑ": 0.84, "electron_masses_by_direction_mₑ": {"along b": 0.79, "along a": 0.83, "along c": 0.93}, "electron_density_of_states_mass_mₑ": 0.62, "effective_density_of_conduction_states_at_300_K_per_cm3": 1.2e+19, "conduction_bottom_at": "Γ", "distance_to_the_next_conduction_band_of_its_spin_eV": 0.13, "distance_to_the_conduction_bottom_of_the_other_spin_eV": 0.02, "hole_mass_mₑ": 2.2, "hole_masses_by_direction_mₑ": {"along c": 1.7, "along b": 1.8, "along a": 4.3}, "hole_density_of_states_mass_mₑ": 2.5, "effective_density_of_valence_states_at_300_K_per_cm3": 9.9e+19, "valence_top_at": "near k = (0.2, 0, 0.33)", "distance_to_the_next_valence_band_of_its_spin_eV": 0.0, "distance_to_the_valence_top_of_the_other_spin_eV": 0.17}, "ground_state": {"method": "r²SCAN", "program": "dft", "energy_above_hull_meV_per_atom": 17, "magnetic_order": "ferrimagnetic"}, "notes_on_the_results": {"notes": ["HSE06 puts the valence top at Γ, so the holes' masses may differ from these.", "The gap of these bands, 0.30 eV, is well under HSE06's, 0.86, so their edges may be other states than the real ones, or have other shapes.", "The real crystal may be a metal, without these band edges.", "The remaining notes are on the crystal's structure and ground state.", "Without a U, the gap in r²SCAN of a compound with moments on an open d shell can be several times too narrow."]}, "run_times": {"this_property": ["r²SCAN single point with band energies, 7 runs (20 atoms, 120 k-points, spin-polarised): from 38 s (bands at 40 k-points) to 3.7 min (bands at 237 k-points) on 16 vCPUs, summing to 17 min.", "BoltzTraP2, band interpolation and Boltzmann transport (20 atoms, 14 bands, 557 irreducible k-points): 21 s on 4 vCPUs (AMD EPYC).", "Together these used 4.6 vCPU-hours."]}}